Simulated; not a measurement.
{"series": "Local modes of v_N–H_i in wurtzite GaN, by charge", "what_changes": "the charge", "about": "These values are gathered from the members' own records, and the series may have further members that aren't given here. A pair of members is compared in the methods that have both. The methods disagree on it if two put it in opposite orders, each by more than any stated margin, and it's otherwise too close to tell if one is within that margin. Signs are counted likewise. A percentage is null where the mean size is within the margin. Agreement between methods doesn't show that they're right.", "quantities": [{"quantity": "the harmonic wavenumber of the highest local vibrational mode of the defect's light atoms and their neighbours, in cm⁻¹", "methods_and_checks": ["Plane-wave PAW DFT in VASP, by finite displacements, in cells of 64 to 224 sites. Each method relaxes the defect itself, on one fixed lattice. A mode counts as local only outside the host's phonon bands, so a defect with none may still vibrate faster than one whose mode lies in a gap between them. Another method's value is for the mode that is highest in r²SCAN, though it may not be that method's own highest. It's r²SCAN's value times their ratio, which may be from a smaller cell or fewer k-points. A small v is a vacancy. For modes of H, r²SCAN passed a check against 43 measured lines, mostly stretches, in Si, Ge, III–V and II–VI compounds and oxides. Taking the anharmonic fundamental where one is given, it was 3.3% off on average and 12% at worst, and its changes between defects in one host were 15% off, with the right sign in all 61 that were over 3%. Ten of those stretches have only a harmonic value, which was 5% too high on average. With the same anharmonic shifts, HSE06 was about 4% off (mostly too high), PBEsol 6% (mostly too low) and RPBE 3%."], "members": [{"member": "0", "note": "In r²SCAN it lies 141% above the host's phonon bands. The light atom with the largest share is H (98%), which is nearest to Ga at 1.66 Å and Ga at 1.68 Å.", "r²SCAN": 1788.0, "HSE06": 1750.0, "PBEsol": 1735.0, "RPBE": 1790.0}, {"member": "+2", "note": "In r²SCAN it lies 4% above the host's phonon bands, but so near them that the longest longitudinal optical waves, which the cell lacks, may reach it. The light atom with the largest share is H (47%), which is nearest to Ga at 2.06 Å and Ga at 2.07 Å. The H is substitutional.", "r²SCAN": 776.0, "HSE06": 788.0, "PBEsol": 741.0, "RPBE": 766.0}], "agreement": {"margin": 10.0, "all methods": {"on_each_member's_sign": {"agree": 2, "disagree": 0}, "on_each_pair's_order": {"agree": 1, "disagree": 0}}, "HSE06 against r²SCAN": {"on_each_member's_sign": {"agree": 2, "disagree": 0}, "on_each_pair's_order": {"agree": 1, "disagree": 0}, "mean_difference": -13.0, "mean_absolute_difference_as_percent_of_the_mean_size": 2.0, "mean_absolute_difference_in_changes_between_members_as_percent_of_their_mean_size": 4.9}, "PBEsol against r²SCAN": {"on_each_member's_sign": {"agree": 2, "disagree": 0}, "on_each_pair's_order": {"agree": 1, "disagree": 0}, "mean_difference": -44.0, "mean_absolute_difference_as_percent_of_the_mean_size": 3.4, "mean_absolute_difference_in_changes_between_members_as_percent_of_their_mean_size": 1.8}, "RPBE against r²SCAN": {"on_each_member's_sign": {"agree": 2, "disagree": 0}, "on_each_pair's_order": {"agree": 1, "disagree": 0}, "mean_difference": -4.0, "mean_absolute_difference_as_percent_of_the_mean_size": 0.5, "mean_absolute_difference_in_changes_between_members_as_percent_of_their_mean_size": 1.2}}}]}